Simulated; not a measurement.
{"formula": "FePd3Au2", "space_group": "Cmmm", "property": "Bader charges", "method": {"name": "r²SCAN, with Bader's analysis of the density", "program": "our DFT code", "known_error": "In our tests on over 100 crystals, our DFT code's and VASP's mean charges of an element differed by 0.01 e in the median, and by about 0.3 e at most, in perchlorates, where our DFT code's match a calculation with all the electrons."}, "notes": ["Sites are numbered by element in the order of the structure's list, and are given only where an element's atoms differ by 0.05 e or more.", "A Bader charge is not an oxidation state: in a salt it's usually smaller, and in an alloy it also counts how the atoms share the space.", "Our own script averages the atoms' charges, and gives any maximum of the density on a bond between two like atoms of a non-metal or metalloid to those atoms.", "Electrons between the atoms, as in an electride, count as an atom's unless the density has a maximum there.", "The values leave out spin–orbit coupling.", "The remaining notes are on the crystal's structure and ground state.", "r²SCAN can give a metal moments that are too large, or that the real one lacks, and can choose the wrong order."], "values": {"mean_charges_e": {"Fe": 0.86, "Pd": -0.16, "Au": -0.19}, "charges_of_unlike_sites_e": {"Pd1": -0.1, "Pd2": -0.19, "Au1": -0.35, "Au2": -0.14, "Au3": -0.14}, "mean_basin_volumes_Å3": {"Fe": 10.6, "Pd": 15.7, "Au": 17.6}}, "structure": {"cell": {"a": 4.104, "b": 12.333, "c": 7.342}, "sites": [["Fe", "4i", 0, 0.16, 0], ["Pd", "4k", 0, 0, 0.2423], ["Pd", "8n", 0, 0.3272, 0.2245], ["Au", "2b", 0.5, 0, 0], ["Au", "2c", 0.5, 0, 0.5], ["Au", "4j", 0, 0.1682, 0.5]], "relaxed_in": "r²SCAN", "starting_structure": "a guess, made by putting other elements into another crystal's structure, and relaxing or resizing it with learned potentials"}, "ground_state": {"method": "r²SCAN", "program": "our DFT code", "energy_above_hull_meV_per_atom": 0, "magnetic_order": "ferromagnetic"}, "run_times": {"this_property": ["Our DFT code, r²SCAN single point with Bader charges (12 atoms, 576 k-points, spin-polarised): 59 s on 16 vCPUs (AMD EPYC)."]}}